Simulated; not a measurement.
{"material": "C2/m As₂Te₃(001) on P-3m1 La₂O₃(01-11)", "family": "junctions of semiconductors and insulators", "design": {"substrate": "La2O3", "film": "As2Te3", "fit": 1}, "method": "One abrupt interface between two stoichiometric slabs in vacuum, at 0 K, with the film strained to the substrate. Indices are on the axes of each space group's standard setting. Each crystal was relaxed beforehand in r²SCAN+rVV10 in VASP. The learned potential PET-MAD ranked its faces and endings, and with D3 chose the arrangement, and but for magnetic metals and some other magnets set the film's thinning and inner displacements and each slab's far face, which DFT holds as they are. r²SCAN+rVV10 in our DFT code (PAW, 480 eV, dipole correction) relaxed up to 6 Å on each side of the interface, and the same atoms of each slab alone, for up to three pairs of endings. The values are those of the pair with the highest work of separation less the cost of its two cuts, which is the potential's less what the bare slabs gain in DFT. Band edges are those of the unstrained bulk crystals in HSE06, plus any spin–orbit shift from r²SCAN in VASP, lined up by the atoms' potentials in each slab's middle, and followed to the interface along any field there.", "check_against_measurements": {"summary": "The valence offsets were compared with published measurements on 103 pairs, whatever face was measured, and the conduction offsets on 40, many of them derived from measured gaps. They were 0.91 and 0.93 eV off (root mean square). Half of the valence offsets were within 0.38 eV, but 19 missed by over 1 eV, and the worst by 3.9 eV. Sorted afterwards, those with a face that is said to be made neutral by a partly filled plane, or with a warning of a field, did no better than predicting no change, and those with a gap of over 6 eV were about 1.2 eV off. The work and the dipole are unchecked. About a fifth of the library was added after this comparison: most of its magnets, ordered alloys and semimetals, every crystal of over 24 atoms, and those with Pr, Nd or a noble gas.", "properties": {"valence offset": {"bar": "missed, with a mean error in a change of 0.92 eV, against a bar of 0.35 and 1.76 for predicting no change", "least_change_taken_as_resolved": "0.95 eV"}, "conduction offset": {"bar": "missed, with a mean error in a change of 0.70 eV, against a bar of 0.35 and 1.42 for predicting no change", "least_change_taken_as_resolved": "0.95 eV"}}}, "known_limit": "Our DFT code often warns that a k-mesh, which is shifted off Γ, lacks the crystal's symmetry. For 107 bulk crystals with that warning, the HSE06 gaps were within 0.1 eV of VASP's. Its effect on the slabs is untested.", "warnings": ["Spin–orbit coupling may close or invert As₂Te₃'s gap, which these edges don't allow for, so they may be out by a few tenths of an eV.", "Nothing tests how far the two crystals would react in time, or whether this interface could be grown. Other faces, endings or oxygen contents can give very different values."], "substrate": {"formula": "La2O3", "space_group": "P-3m1", "lattice_lengths_A": [3.924, 3.924, 6.077], "face": "(01-11)", "cells_in_the_ending": 1, "outer_planes_before_relaxing": "O, LaO at 0.8 Å, La at 1.2 Å, O at 1.9 Å", "on_the_relaxed_bare_face": "each element's outermost atom lies at a depth of 0.0 Å for O and 0.6 Å for La", "hse06_gap_eV": 5.27, "r2scan_rvv10_gap_without_spin_orbit_coupling_eV": 4.18, "spin_orbit_coupling_included": true, "bare_ionisation_energy_eV": 5.92, "bare_electron_affinity_eV": 0.65}, "film": {"formula": "As2Te3", "space_group": "C2/m", "lattice_lengths_A": [14.653, 4.022, 10.022], "face": "(001)", "cells_in_the_ending": 1, "outer_planes_before_relaxing": "As, Te at 1.0 Å, Te at 1.5 Å, As at 3.0 Å", "on_the_relaxed_bare_face": "each element's outermost atom lies at a depth of 0.0 Å for As and 0.8 Å for Te", "note": "The lattice lengths are the unstrained crystal's, and the bare levels the strained film's.", "hse06_gap_eV": 0.67, "r2scan_rvv10_gap_without_spin_orbit_coupling_eV": 0.57, "spin_orbit_coupling_included": true, "bare_ionisation_energy_eV": 4.82, "bare_electron_affinity_eV": 4.16}, "fit": "1 cell of As₂Te₃(001) on 1 of La₂O₃(01-11), with [010] along [2-1-10], in 27.3 Å² and 65 atoms; the film is strained by −2.4% and −5.0% in the plane and +2.9% along its normal", "values": {"valence_offset_eV": 1.72, "conduction_offset_eV": -2.89, "work_of_separation_J_per_m2": 0.49, "shortest_distance_across_A": 3.0, "interface_dipole_eV": 0.62, "alignment": "straddling (type I), with the lower conduction edge in As₂Te₃ and the higher valence edge in As₂Te₃"}, "standard_errors": {}, "definitions": {"valence_offset_eV": "The film's valence edge less the substrate's.", "conduction_offset_eV": "The film's conduction edge less the substrate's.", "work_of_separation_J_per_m2": "The energy to part the interface into two relaxed slabs, with the film still strained.", "shortest_distance_across_A": "The shortest distance between an atom of the substrate and one of the film.", "interface_dipole_eV": "How far joining raises the film's levels against the substrate's, from where a common vacuum level puts them."}, "search": ["the learned potential PET-MAD, with D3's dispersion, relaxed 32 placings, and has a work of separation of 0.63 J/m² for this one", "La₂O₃ ends, before relaxing and in one cell of its face, in O, LaO at 0.8 Å, La at 1.2 Å, O at 1.9 Å", "As₂Te₃ ends, before relaxing and in one cell of its face, in As, Te at 1.0 Å, Te at 1.5 Å, As at 3.0 Å"], "other_endings": [], "bonding": "shortest distance across 3.00 Å (As–O, the film's atom first); contacts within 1.17 times their covalent radii and 0.7 Å of both atoms' shortest: As–La 11.0 per nm² at 3.41–3.58 Å, Te–La 7.3 per nm² at 3.90–3.93 Å", "structure": {"cell_A": [[3.924, 0.0, 0.0], [1.962, 6.963, 0.0], [0.0, 0.0, 64.0]], "symbols": "O La O La O O La O La O O La O La O O La O La O O La O La O O La O La O O La O La O As Te Te As Te Te As Te Te As As Te Te As Te Te As Te Te As As Te Te As Te Te As Te Te As", "substrate_atoms": 35, "positions_from_the_learned_potential_A": [[1.96, 5.97, 6.54], [3.92, 4.84, 7.13], [1.97, 2.83, 7.55], [3.92, 1.05, 7.69], [3.92, 6.9, 8.33], [3.93, 4.35, 9.4], [1.96, 3.18, 10.02], [3.92, 1.31, 10.23], [3.92, 6.43, 10.62], [1.96, 5.31, 11.26], [1.96, 2.65, 12.35], [3.92, 1.53, 13.02], [3.92, 6.63, 13.28], [1.96, 4.78, 13.54], [3.92, 3.65, 14.21], [3.92, 0.99, 15.32], [3.92, 6.83, 15.99], [1.96, 4.98, 16.25], [3.92, 3.12, 16.51], [1.96, 1.99, 17.18], [3.92, 6.3, 18.28], [1.96, 5.17, 18.95], [3.92, 3.32, 19.21], [1.96, 1.46, 19.47], [3.92, 0.34, 20.14], [1.96, 4.65, 21.23], [3.92, 3.53, 21.9], [1.97, 1.7, 22.25], [1.96, 6.78, 22.47], [3.93, 5.62, 23.11], [3.93, 3.07, 24.18], [1.97, 1.95, 24.82], [3.92, 0.16, 24.87], [3.94, 5.18, 25.4], [1.97, 4.05, 25.97], [3.93, 0.82, 57.46], [1.97, 5.3, 56.65], [1.96, 1.82, 55.94], [3.92, 6.04, 54.62], [3.93, 3.58, 53.47], [3.93, 0.05, 52.81], [1.96, 4.54, 51.65], [1.97, 1.88, 50.18], [3.93, 5.39, 49.67], [3.92, 2.97, 48.65], [1.96, 6.79, 47.32], [1.97, 4.37, 46.31], [1.96, 0.92, 45.78], [3.92, 5.21, 44.32], [3.93, 2.75, 43.16], [1.96, 6.24, 42.55], [1.96, 3.77, 41.38], [1.97, 1.11, 39.91], [3.93, 4.62, 39.4], [3.92, 2.2, 38.37], [1.96, 6.02, 37.04], [1.97, 3.6, 36.04], [1.96, 0.15, 35.51], [3.92, 4.44, 34.04], [3.93, 1.97, 32.86], [1.96, 5.4, 32.19], [1.96, 3.0, 31.08], [1.97, 0.62, 28.42], [3.94, 4.2, 29.3], [3.94, 2.25, 27.63]], "relaxed_positions_A": [[1.96, 5.97, 6.54], [3.92, 4.84, 7.13], [1.97, 2.83, 7.55], [3.92, 1.05, 7.69], [3.92, 6.9, 8.33], [3.93, 4.35, 9.4], [1.96, 3.18, 10.02], [3.92, 1.31, 10.23], [3.92, 6.43, 10.62], [1.96, 5.31, 11.26], [1.96, 2.65, 12.35], [3.92, 1.53, 13.02], [3.92, 6.63, 13.28], [1.96, 4.78, 13.54], [3.92, 3.65, 14.21], [3.92, 0.99, 15.32], [3.92, 6.83, 15.99], [1.96, 4.98, 16.25], [3.92, 3.12, 16.51], [1.96, 1.99, 17.18], [3.92, 6.3, 18.28], [1.96, 5.17, 18.95], [3.92, 3.32, 19.21], [1.96, 1.46, 19.47], [3.92, 0.34, 20.14], [1.96, 4.6, 21.24], [3.93, 3.49, 21.93], [1.96, 1.66, 22.3], [1.96, 6.73, 22.48], [3.93, 5.58, 23.14], [3.93, 3.01, 24.22], [1.97, 1.87, 24.85], [3.92, 0.07, 24.94], [3.93, 5.11, 25.43], [1.97, 3.95, 26.08], [3.92, 0.57, 57.4], [1.96, 5.06, 56.59], [1.95, 1.58, 55.88], [3.91, 5.8, 54.56], [3.92, 3.34, 53.41], [3.92, -0.19, 52.75], [1.95, 4.3, 51.59], [1.96, 1.64, 50.12], [3.92, 5.15, 49.61], [3.92, 2.73, 48.59], [1.95, 6.55, 47.26], [1.96, 4.12, 46.25], [1.95, 0.67, 45.73], [3.91, 4.97, 44.26], [3.92, 2.51, 43.1], [1.96, 5.99, 42.49], [1.95, 3.53, 41.32], [1.96, 0.87, 39.85], [3.92, 4.38, 39.34], [3.92, 1.96, 38.31], [1.95, 5.78, 36.98], [1.96, 3.36, 35.98], [1.95, -0.1, 35.45], [3.91, 4.2, 33.98], [3.93, 1.85, 32.67], [1.94, 5.31, 32.27], [1.94, 2.99, 30.96], [1.97, 0.71, 28.57], [3.92, 4.25, 29.27], [3.93, 2.27, 27.61]], "largest_force_eV_per_A": 0.044}, "run_times": ["structure search with the learned potential PET-MAD and D3 (65 atoms): 149 s on 16 vCPUs (AMD EPYC).", "r²SCAN+rVV10 potentials and edges of a bulk crystal in our DFT code, 2 runs (5 to 10 atoms): 6 s each on 16 vCPUs (AMD EPYC).", "HSE06 band edges of a bulk crystal in our DFT code, 2 runs (5 to 10 atoms): 7 to 19 s each on 16 vCPUs (AMD EPYC).", "r²SCAN+rVV10 relaxation of a slab in our DFT code, 3 runs (30 to 65 atoms): 57 to 303 s each on 16 vCPUs (Intel Xeon).", "r²SCAN+rVV10 single point of a slab in our DFT code, 3 runs (30 to 65 atoms): 32 to 190 s each on 16 vCPUs (Intel Xeon)."]}